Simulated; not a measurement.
{"series": "Single impacts of Ar at 25 eV on Si(111), with one H on each top Si atom, after 5.2 exchanges per nm² of H for Br, along the normal", "what_changes": "the aim", "about": "These values are gathered from the members' own records, and the series may have further members that aren't given here. A pair of members is compared in the methods that have both. The methods disagree on it if two put it in opposite orders, each by more than any stated margin, and it's otherwise too close to tell if one is within that margin. Signs are counted likewise. A percentage is null where the mean size is within the margin. Agreement between methods doesn't show that they're right.", "quantities": [{"quantity": "the share of its energy that the projectile takes away, in %", "methods_and_checks": ["Each value is from one trajectory of a neutral atom into a slab at rest, by Born–Oppenheimer dynamics in VASP in the functional that is named. It hasn't been checked against measurements. The periodic cells are small, which can change what leaves and the damage. Such cells were tested against much larger ones with Ar, on a learned potential. Where either cell lost an atom off its top, both lost as many in about 70%. The counts of broken bonds differed by 28% of their mean. Bonds are judged by distance."], "members": [{"member": "a point 0.1 Å from the highest Si atom", "note": "In r²SCAN: The Ar is reflected, and keeps 2.19 eV (8.7% of its energy). Nothing else leaves within 367 fs. No bond is left broken or new. Its own record lists a doubt.", "r²SCAN": 8.7}, {"member": "point 1 of an evenly scattered sequence", "note": "In r²SCAN: The Ar is reflected, and keeps 6.35 eV (25.4% of its energy). Nothing else leaves within 490 fs. Once relaxed, atoms of the slab that have moved by over 1 Å: 1 Si and 1 Br (the deepest began level with the host's top). The furthest move is 2.10 Å. Bonds between its remaining atoms that are broken: 3 Si–Si. New ones: 2 Si–Si and 1 Si–Br (2.35 to 2.42 Å).", "r²SCAN": 25.4}]}, {"quantity": "the projectile's greatest depth beneath the host's highest atom, in Å", "methods_and_checks": ["Each value is from one trajectory of a neutral atom into a slab at rest, by Born–Oppenheimer dynamics in VASP in the functional that is named. It hasn't been checked against measurements."], "members": [{"member": "a point 0.1 Å from the highest Si atom", "note": "Its own record lists a doubt.", "r²SCAN": 0.04}, {"member": "point 1 of an evenly scattered sequence", "r²SCAN": -3.29}]}, {"quantity": "the greatest kinetic energy of any of the slab's atoms, in eV", "methods_and_checks": ["Each value is from one trajectory of a neutral atom into a slab at rest, by Born–Oppenheimer dynamics in VASP in the functional that is named. It hasn't been checked against measurements."], "members": [{"member": "a point 0.1 Å from the highest Si atom", "note": "Its own record lists a doubt.", "r²SCAN": 7.71}, {"member": "point 1 of an evenly scattered sequence", "r²SCAN": 11.49}]}, {"quantity": "the potential energy at the step with the greatest force on the projectile, in eV", "methods_and_checks": ["Single points in VASP on structures from one r²SCAN trajectory for each member, counted from the slab at rest and the projectile far away. All the methods share those structures, and what an impact leaves is partly chance, so their agreement doesn't make a jump between members a trend. No such energy has been checked against a measurement."], "members": [{"member": "a point 0.1 Å from the highest Si atom", "note": "Its own record lists a doubt.", "r²SCAN": 7.28, "r²SCAN+rVV10": 7.14, "PBEsol": 6.88, "RPBE": 7.55, "HSE06": 7.36}, {"member": "point 1 of an evenly scattered sequence", "r²SCAN": 14.81, "r²SCAN+rVV10": 14.69, "PBEsol": 13.97, "RPBE": 14.94, "HSE06": 14.75}], "agreement": {"margin": 0.2, "all methods": {"on_each_member's_sign": {"agree": 2, "disagree": 0}, "on_each_pair's_order": {"agree": 1, "disagree": 0}}, "r²SCAN+rVV10 against r²SCAN": {"on_each_member's_sign": {"agree": 2, "disagree": 0}, "on_each_pair's_order": {"agree": 1, "disagree": 0}, "mean_difference": -0.13, "mean_absolute_difference_as_percent_of_the_mean_size": 1.2, "mean_absolute_difference_in_changes_between_members_as_percent_of_their_mean_size": 0.3}, "PBEsol against r²SCAN": {"on_each_member's_sign": {"agree": 2, "disagree": 0}, "on_each_pair's_order": {"agree": 1, "disagree": 0}, "mean_difference": -0.62, "mean_absolute_difference_as_percent_of_the_mean_size": 5.6, "mean_absolute_difference_in_changes_between_members_as_percent_of_their_mean_size": 5.8}, "RPBE against r²SCAN": {"on_each_member's_sign": {"agree": 2, "disagree": 0}, "on_each_pair's_order": {"agree": 1, "disagree": 0}, "mean_difference": 0.2, "mean_absolute_difference_as_percent_of_the_mean_size": 1.8, "mean_absolute_difference_in_changes_between_members_as_percent_of_their_mean_size": 1.9}, "HSE06 against r²SCAN": {"on_each_member's_sign": {"agree": 2, "disagree": 0}, "on_each_pair's_order": {"agree": 1, "disagree": 0}, "mean_difference": 0.01, "mean_absolute_difference_as_percent_of_the_mean_size": 0.6, "mean_absolute_difference_in_changes_between_members_as_percent_of_their_mean_size": 1.9}}}]}